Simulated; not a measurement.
{"formula": "Ba3Pb(BO3)3", "space_group": "R-3", "property": "orbital make-up of the electronic states", "method": {"name": "r²SCAN, with Löwdin's projections of the states", "program": "our DFT code", "known_error": "In our tests on 61 crystals, our DFT code and VASP agreed within 0.05 eV on a centre and 1 point on a share nine times in ten, but another choice of orbitals often changes a share by 10 to 60% of itself, and typically moves a centre by 0.1 eV, or by 0.3 for an early metal's d and 0.7 for a metal's p."}, "notes": ["Our DFT code projects the states on free atoms' orbitals, made orthogonal by Löwdin's method, and our own script averages over energy, so counts and shares are approximate.", "A shell's centre is the mean energy of the middle 80% of its filled states, over all its element's atoms, and its marks are the means around their 10% and 90% points. Its count includes its share of the bonds, so a formally empty shell has one too.", "What a shell has below the lowest energy that is counted, as in the 2s bands of N, O and F, is left out, so its count can be short.", "Energies are from the valence-band top, and states are counted down to −12 eV, or −17 for Ba 5p and Pb 6s. A shell may have gaps between its marks, so its centre is a mean and needn't be a level. Weight in a distant band can pull a mark far out, and the centre too.", "The shares of the highest filled and the lowest empty state are means over any states that are degenerate with them. Those within 0.3 eV can differ, since a flatter band nearby can outweigh that state.", "The rest of the states lies in shells that aren't named, such as most elements' outer s, or in no orbital, as between the atoms. Most metals' empty p shells aren't projected on, so their neighbours' counts and shares take in part of that weight.", "The empty d shell of Ba is projected on for the shares, and not for the counts.", "The d shell of Ba is wide enough to take in part of the neighbours' states, so its weight in the filled states can be too high.", "These states are calculated without spin–orbit coupling, which would split Ba 5p and Pb 6p.", "The remaining notes are on the crystal's structure and ground state.", "The gap in r²SCAN is typically 20 to 30% too narrow, by our tests."], "structure": {"cell": {"a": 13.024, "c": 9.63}, "sites": [["Ba", "18f", 0.033, 0.4651, 0.3049], ["Pb", "3a", 0, 0, 0], ["Pb", "3b", 0, 0, 0.5], ["B", "18f", 0.057, 0.1918, 0.2461], ["O", "18f", 0.009, 0.2559, 0.1931], ["O", "18f", 0.0361, 0.1614, 0.3885], ["O", "18f", 0.0348, 0.8702, 0.1717]], "relaxed_in": "r²SCAN", "starting_structure": "a guess, made by putting other elements into another crystal's structure, and relaxing or resizing it with learned potentials"}, "values": {"filled_shells": {"Ba 5p": {"electrons_per_atom": 5.9, "centre_eV": -10.87, "lower_mark_eV": -11.1, "upper_mark_eV": -9.7}, "Pb 6s": {"electrons_per_atom": 1.4, "centre_eV": -6.21, "lower_mark_eV": -8.9, "upper_mark_eV": -0.4}, "Pb 6p": {"electrons_per_atom": 0.9, "centre_eV": -4.18, "lower_mark_eV": -6.9, "upper_mark_eV": -1.8}, "B 2p": {"electrons_per_atom": 1.1, "centre_eV": -4.28, "lower_mark_eV": -6.4, "upper_mark_eV": -3.1}, "O 2p": {"electrons_per_atom": 5.1, "centre_eV": -2.73, "lower_mark_eV": -5.7, "upper_mark_eV": -0.8}}, "shares_within_0.3_eV_of_the_valence_band_top_percent": {"O 2p": 74, "Pb 6s": 18, "Ba 5d": 2, "B 2p": 2, "the rest": 4}, "shares_within_0.3_eV_of_the_conduction_band_bottom_percent": {"O 2p": 49, "Pb 6s": 36, "B 2p": 3, "Ba 5d": 2, "the rest": 10}, "shares_of_the_highest_filled_state_percent": {"O 2p": 74, "Pb 6s": 19, "Ba 5d": 2, "B 2p": 2, "the rest": 4}, "shares_of_the_lowest_empty_state_percent": {"O 2p": 47, "Pb 6s": 34, "B 2p": 2, "Ba 5d": 2, "the rest": 15}}, "ground_state": {"method": "r²SCAN", "program": "our DFT code", "energy_above_hull_meV_per_atom": 2, "magnetic_order": "none"}, "notes_on_the_results": {"notes": ["The highest energy at which Ba 5p holds most of the states is −10.65 eV, and the next band begins 1.65 eV above that."]}, "run_times": {"this_property": ["Our DFT code, r²SCAN single point with density of states, 2 runs (32 atoms, 4×4×4 k-mesh, 8×8×8 k-mesh for the density of states): 82 s to 1.8 min each on 16 vCPUs (Intel Xeon).", "Of these, the runs added for the analysis of the shells (methods run: r²SCAN) used 22 vCPU-minutes.", "Of these, the runs added for the analysis of the band edges (methods run: r²SCAN) used 29 vCPU-minutes.", "A calculation may also rest on runs that weren't added for it."]}}